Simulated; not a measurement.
{"film": "amorphous In–Ga–Zn oxide (In:Ga:Zn = 3:2:1)", "defect": "one added F", "series": "Added F atoms in amorphous In–Ga–Zn oxide (In:Ga:Zn = 3:2:1), from site to site", "method": "Plane-wave PAW DFT in our DFT code, at the one k-point (¼, ¼, ¼) and at the film's own fixed lattice. r²SCAN found the structures, with the middle of a smooth cutoff at 330 eV in the searches and then at 540 eV. HSE06, DD-PBE0 and HISS are single points at those structures, at 510 eV. DD-PBE0 has 1/ε∞ = 0.267 of exact exchange, by the film's calculated ε∞, and HISS is a double range-separated hybrid. An even number of electrons was relaxed without spin, and then tested for a lower magnetic state in r²SCAN, but not in the hybrids. \"HSE06, relaxed\" is no single point, but has each structure converged again in HSE06. At each charge DFT relaxed starting structures about the site. Where a first round of those gave a form of the wanted sort, with an even number of electrons, a learned potential proposed more. The lowest form of that sort was taken, which needn't be the lowest in the cell. Where hops were searched, it then settled, step by step, into any lower minimum that it reaches with its charge kept, either over less than 0.2 eV or, if that minimum is no hop away, by a way no higher than its lowest hop. The film wasn't annealed about it. Only the ion F⁻ was searched, between the film's atoms or in the place of an O that it pushes out. The first starts lay within about 3.5 Å of the chosen O, and were followed wherever they relaxed to. A hop moves the defect by over 1.5 Å, or changes which anions are bonded to each other. It keeps its charge all the way, and in r²SCAN has a barrier back of at least 0.15 eV. Ways on which the charge leaves for a band weren't aimed at, and don't count. A move of under 2.5 Å counts only if the ion both loses a metal and gains one. Changing places with an O was hardly searched. A hop may only cross the void that it's in, and leaving that can take several times as much, so the lowest doesn't show how mobile it is. A hop's barrier is r²SCAN's highest saddle over the start, with no zero-point energy or correction for images. Where it has several, those within 0.1 eV of that one were tested too, and some lower ones, as where its prefactor is large. Its rate adds the waiting time over any of them that lengthens the wait by a quarter or more in some method. An untested one may still be the slowest. A rate is along that one way, and counts no time in any minimum but the start. A hop's end may fall further. A single hop may be undone, so these aren't the activation energies of diffusion. Climbing-image nudged elastic bands (NEBs) ran towards the likeliest neighbouring minima. A saddle was sought at each hump, and any that converged was relaxed down both sides, until saddles, or NEBs with no hump, joined the two ends, or a few rounds had run. The lowest hops found are given, with each sort of end in turn. Rates are from harmonic transition-state theory with quantum modes and no thermal expansion, times Skodje and Truhlar's tunnelling factor for a parabolic barrier. A prefactor is one saddle's rate divided by exp(−barrier/kT), so it includes the zero-point energy, which the barrier leaves out. Every method's rate has r²SCAN's prefactor, in which any other mode within 15 cm⁻¹ of zero counts as 15. The modes are the whole cell's, at the lower cutoff. Structures and charges are r²SCAN's. A way that was still unjoined after a few rounds of NEBs was dropped, unless those put it under every joined hop, in which case more were run. In, Ga and Zn count as bonded to O, F or N within 2.65, 2.35 and 2.5 Å, and to Cl within 0.35 more. Two anions are bonded within 2.1 Å, or 2.3 with Cl. A metal's count of O leaves out an added O₂. Its bond to O is broken or made if it passes that length by 0.15 Å on both sides.", "film's_making": "The film is modelled by 8 cubic, periodic and stoichiometric cells of 174 atoms, with no surface and no hydrogen of their own. A learned potential cooled each from a melt, at 10 K/ps from 1,900 to 700 K, at no pressure. r²SCAN relaxed the cells to zero pressure, though a cube keeps a shear stress of about 1 GPa, and aged them: it put a vacancy (neutral, and +2) or a proton at each O, or a hydride beside each metal atom, relaxed, undid that and relaxed again, and kept any form that was over 0.04 eV lower with no O–O or metal–metal bond. A wider search can still find lower ones. A sputtered or ALD film isn't made so, and its structure may differ.", "known_errors": "At 14 sites of seven such defects in two compositions, r²SCAN's search was repeated with about twice the starts and paths. Two, of F and Cl in an O's place, found lower starts and hadn't ended. Of the others' 14 lowest barriers, eight stayed within 0.05 eV, and six fell, by 3 to 23%, so a lower hop is often missed. Converged again in cells four times as large, in r²SCAN at the lower cutoff, 13 barriers moved by 0.06 eV (root mean square; 4% of their mean), and one of them by about 20%. Another, which moves 26 atoms, didn't converge there. At the same structures, 94 r²SCAN barriers, none of them O₂'s, differed in VASP by 0.05 eV (root mean square; 4% of their mean), and the oxide ion's by 9%. Against the RPA at the same structures, 131 barriers of F, Cl, N₂ and the oxide ion differed by 8% in r²SCAN, 4% in HSE06, 5% in DD-PBE0 and 14% in HISS (root mean squares, over their mean of 1.3 eV). These defects' prefactors weren't tested, and nor was the harmonic approximation.", "lab_check": "We know of no measured barrier or rate that is surely this defect's, so these values are unchecked.", "cell": {"atoms": "In36 Ga24 Zn12 O102", "side_Å": 13.07, "film's_density_g/cm³": 6.15}, "site": "cell 1, site 157, an O that was chosen at random, apart from its cell's others", "charges": [{"charge": "−1", "start": {"it_is": "a fluoride ion", "its_anions": [{"atom": "F", "its_metals_(and_how_many_O_each_has)": "Ga at 2.04 Å (4 O), Zn at 2.22 Å (4 O), In at 2.26 Å (4 O)", "Bader_charge_e": -0.8}]}, "search": "21 relaxations at neighbouring places, 13 NEBs and 12 saddles, some of which may be the same", "hops": [{"hop": "F moves to another place", "its_move_Å": 2.19, "its_metals": {"kept": "none", "lost": "InGaZn", "gained": "GaZn"}, "saddles_on_the_way": 2, "film's_change": {"furthest_move": "F by 2.19 Å", "move_over_0.5_Å": "1 F, 2 O and 1 In", "bonds_broken": "2 In–O", "bonds_made": "2 In–O"}, "saddle": {"its_unstable_mode_moves_most": "F", "its_anions": [{"atom": "F", "its_metals_(and_how_many_O_each_has)": "Zn at 2.08 Å (4 O)", "Bader_charge_e": -0.82}], "atoms_within_3.5_Å_of_the_moving_F_xyz": "F 0.00 0.00 0.00; Zn -1.69 1.21 -0.06; Ga 0.71 1.45 -1.98; In -1.77 -1.60 1.25; O -0.49 2.48 -0.96; O -2.66 -0.42 -0.31; In 0.97 2.52 0.83; O -0.90 1.92 1.95; O -0.11 -1.38 2.57; O 2.85 -0.90 0.15; O 2.15 1.97 -0.82; O 1.74 0.89 2.32; O -0.55 0.61 -3.11; In 2.16 -1.22 2.11; O -1.18 -2.07 -2.38; In -0.19 0.59 3.33; O 1.89 -0.06 -2.92", "imaginary_wavenumber_cm⁻¹": 133}, "end": {"it_is": "a fluoride ion", "its_anions": [{"atom": "F", "its_metals_(and_how_many_O_each_has)": "Ga at 1.94 Å (5 O), Zn at 2.23 Å (4 O)", "Bader_charge_e": -0.81}]}, "end_over_the_start_eV": {"r²SCAN": 0.89, "HSE06": 0.93, "DD-PBE0": 0.94, "HISS": 1.03, "HSE06, relaxed": 0.92}, "barrier_eV": {"r²SCAN": 1.15, "HSE06": 1.21, "DD-PBE0": 1.22, "HISS": 1.3, "HSE06, relaxed": 1.2}, "barrier's_range_across_methods": {"eV": 0.15, "percent_of_their_mean": 13}, "zero-point_change_eV": -0.02, "other_saddles_that_slow_it": [{"over_r²SCAN's_highest_eV": {"r²SCAN": -0.04, "HSE06": -0.1, "DD-PBE0": -0.1, "HISS": -0.17}, "imaginary_wavenumber_cm⁻¹": 65, "zero-point_change_eV": 0.0, "prefactor_THz": {"100 °C": 28.0, "250 °C": 32.0, "400 °C": 34.0}}], "rates": {"100 °C": {"prefactor_THz": 49.0, "log10_of_the_rate_per_second": {"r²SCAN": -2.0, "HSE06": -2.7, "DD-PBE0": -2.8, "HISS": -3.9, "HSE06, relaxed": -2.6}, "range_in_decades": 1.9}, "250 °C": {"prefactor_THz": 47.0, "log10_of_the_rate_per_second": {"r²SCAN": 2.4, "HSE06": 2.0, "DD-PBE0": 1.8, "HISS": 1.1, "HSE06, relaxed": 2.0}, "range_in_decades": 1.3}, "400 °C": {"prefactor_THz": 47.0, "log10_of_the_rate_per_second": {"r²SCAN": 4.8, "HSE06": 4.5, "DD-PBE0": 4.4, "HISS": 3.9, "HSE06, relaxed": 4.6}, "range_in_decades": 1.0}}, "notes": ["Its rates count the other saddle given too, while the barrier and the prefactor beside them are those of r²SCAN's highest alone. A height over it is from single points at both saddles, as the search left them, with spin tested only at a narrow gap. Relaxed HSE06 takes HSE06's."]}, {"hop": "F moves to another place", "its_move_Å": 4.87, "its_metals": {"kept": "none", "lost": "InGaZn", "gained": "In2Zn"}, "saddles_on_the_way": 2, "film's_change": {"furthest_move": "F by 4.87 Å", "move_over_0.5_Å": "1 F, 4 O and 2 In", "bonds_broken": "2 In–O and 1 Zn–O", "bonds_made": "3 In–O"}, "saddle": {"its_unstable_mode_moves_most": "F", "its_anions": [{"atom": "F", "its_metals_(and_how_many_O_each_has)": "Zn at 2.02 Å (3 O), In at 2.21 Å (5 O), In at 2.22 Å (5 O)", "Bader_charge_e": -0.8}], "atoms_within_3.5_Å_of_the_moving_F_xyz": "F 0.00 0.00 0.00; Zn -1.15 0.94 -1.37; In 0.52 0.42 2.11; In -1.06 -1.93 0.29; O 0.69 -1.71 1.57; O -1.95 -0.77 -1.46; O 0.09 2.29 1.24; O 0.45 1.67 -2.04; O 2.47 0.62 1.17; In 1.69 2.24 -0.36; O -2.64 -1.06 1.24; O -1.90 2.61 -0.81; In 2.90 -1.50 1.03", "imaginary_wavenumber_cm⁻¹": 40}, "end": {"it_is": "a fluoride ion", "its_anions": [{"atom": "F", "its_metals_(and_how_many_O_each_has)": "Zn at 2.11 Å (3 O), In at 2.14 Å (5 O), In at 2.44 Å (5 O)", "Bader_charge_e": -0.81}]}, "end_over_the_start_eV": {"r²SCAN": 0.74, "HSE06": 0.86, "DD-PBE0": 0.86, "HISS": 0.92, "HSE06, relaxed": 0.84}, "barrier_eV": {"r²SCAN": 1.19, "HSE06": 1.26, "DD-PBE0": 1.25, "HISS": 1.24, "HSE06, relaxed": 1.27}, "barrier's_range_across_methods": {"eV": 0.08, "percent_of_their_mean": 6}, "zero-point_change_eV": 0.02, "rates": {"100 °C": {"prefactor_THz": 2.4, "log10_of_the_rate_per_second": {"r²SCAN": -3.6, "HSE06": -4.6, "DD-PBE0": -4.5, "HISS": -4.4, "HSE06, relaxed": -4.7}, "range_in_decades": 1.1}, "250 °C": {"prefactor_THz": 2.8, "log10_of_the_rate_per_second": {"r²SCAN": 1.0, "HSE06": 0.3, "DD-PBE0": 0.4, "HISS": 0.5, "HSE06, relaxed": 0.2}, "range_in_decades": 0.8}, "400 °C": {"prefactor_THz": 3.0, "log10_of_the_rate_per_second": {"r²SCAN": 3.6, "HSE06": 3.1, "DD-PBE0": 3.1, "HISS": 3.2, "HSE06, relaxed": 3.0}, "range_in_decades": 0.6}}}], "barriers_of_the_other_hops_that_were_found,_in_r²SCAN_at_the_lower_cutoff_eV": [1.6, 2.0, 2.27, 2.46]}], "note_on_the_runs": "A run of rough relaxations has up to four, with the time of all and the steps of the longest.", "run_times": ["rough r²SCAN relaxations of a search, in our DFT code, 6 runs (175 atoms): 328 to 1,462 s each on 4 vCPUs (AMD EPYC 9755, Intel Xeon).", "rough r²SCAN bands, with their saddles and descents, in our DFT code, 13 runs (175 atoms): 635 to 2,113 s each on 4 vCPUs (AMD EPYC, AMD EPYC 9755).", "r²SCAN saddle search and single point, in our DFT code, 2 runs (175 atoms): 224 to 317 s each on 8 vCPUs (AMD EPYC, Intel Xeon).", "single points in HSE06, DD-PBE0, HISS, with the search for lower states, in our DFT code, 4 runs (175 atoms): 40 to 42 s each on one H100.", "HSE06 saddle search and single point, in our DFT code, 2 runs (175 atoms): 32 to 38 s each on one H100.", "r²SCAN relaxation and single point, in our DFT code, 2 runs (175 atoms): 196 to 258 s each on 8 vCPUs (AMD EPYC, AMD EPYC 9755).", "HSE06 relaxation and single point, in our DFT code, 2 runs (175 atoms): 23 to 24 s each on one H100.", "the whole cell's rough r²SCAN force constants, by finite differences, in our DFT code, 4 runs (175 atoms): 218 to 255 s each on one H100.", "single points in r²SCAN, HSE06, DD-PBE0, HISS, with the search for lower states, in our DFT code, 3 runs (175 atoms): 50 to 61 s each on one H100."]}